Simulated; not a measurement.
{"formula": "EuAtCl", "space_group": "Pnma", "property": "magnetic ground state among collinear orders", "method": {"name": "r²SCAN+rVV10", "program": "dft", "known_error": "On compounds whose moments are Eu's in our tests, it told rightly whether a magnet has a net moment or is an antiferromagnet in 40 of 65, gave a net moment to 25 of the 51 antiferromagnets, and gave moments to all 6 that have no magnetic order."}, "notes": ["The moments are spins alone, and a site's is that within a sphere whose radius is about 0.4 of its atom's shortest bond.", "The values with spin–orbit coupling rest on a further run, with no atom moved and the spins started along c. All the others leave it out.", "Nearly all the compounds of At from which the hull is built are copies of like elements' compounds, so a missing competing phase is likelier than usual.", "r²SCAN can make the volume of a compound of divalent Eu 5% too small. Spin–orbit coupling, left out unless a result names it, is strong in At. In our r²SCAN tests it raised four astatides' formation energies by 0.2 eV per At atom, lowered KAtF₄'s by as much, and narrowed the astatides' gaps by up to 0.9 eV.", "r²SCAN puts europium's filled 4f states too high, so the real gap may be much wider than r²SCAN's.", "The ground state's two gaps alone don't show whether spin–orbit coupling has inverted the bands.", "With spin–orbit coupling a gap in r²SCAN+rVV10 is usually too narrow, unless the bands are inverted, so it needn't be nearer the real one than the gap without."], "caution": "Some of these results are doubtful; see the notes after them.", "values": {"magnetic_order": "ferromagnetic", "kind_of_order_is_decided_in_this_method": true, "net_moment_μB_per_formula_unit": 7.0, "magnetisation_T": 0.87, "site_moments_μB": {"Eu": 6.9, "At": -0.04}, "with_spin_orbit": {"sizes_of_spin_moments_μB": {"Eu": 6.87}, "net_spin_moment_μB_per_formula_unit": 6.98}, "without_it_on_the_same_k_points": {"sizes_of_spin_moments_μB": {"Eu": 6.9}, "net_spin_moment_μB_per_formula_unit": 7.0}, "list_of_orders": [{"order": "parallel spins", "energy_meV_per_magnetic_atom": 0}, {"order": "spins opposed in none of the Eu–Eu pairs at 4.70 Å, 1/4 at 4.75 Å and 1/4 at 4.86 Å", "energy_meV_per_magnetic_atom": 1.1}, {"order": "spins opposed in none of the Eu–Eu pairs at 4.70 Å, half at 4.75 Å and half at 4.86 Å", "energy_meV_per_magnetic_atom": 1.3}, {"order": "spins opposed in none of the Eu–Eu pairs at 4.70 Å, all at 4.75 Å and all at 4.86 Å", "energy_meV_per_magnetic_atom": 1.4}, {"order": "spins opposed in all of the Eu–Eu pairs at 4.70 Å, half at 4.75 Å and none at 4.86 Å", "energy_meV_per_magnetic_atom": 1.6}]}, "structure": {"cell": {"a": 8.271, "b": 4.696, "c": 9.632}, "sites": [["Eu", "4c", 0.2094, 0.25, 0.1171], ["At", "4c", 0.4754, 0.25, 0.8309], ["Cl", "4c", 0.3569, 0.25, 0.4376]], "relaxed_in": "r²SCAN+rVV10", "starting_structure": "a guess, made by putting other elements into another crystal's structure, with its cell estimated from like compounds, by learned potentials and a fit to DFT's volumes"}, "ground_state": {"method": "r²SCAN+rVV10", "program": "dft", "energy_above_hull_meV_per_atom": 0}, "notes_on_the_results": {"notes": ["By their coarse meshes of k-points, the list's energies can be several meV off.", "This is the lowest state found from 16 collinear starts. The list's distances and energies, per Eu, are from rougher runs with fewer k-points, on the structure relaxed from parallel spins. With the full k-points, and relaxed only where that promised a gain, the best other state of short period (spins opposed in none of the pairs at 4.70 Å, half at 4.75 Å and half at 4.86 Å) lies 1.3 meV per Eu higher. An order that turns over less often, as with two layers up and two down, or unevenly, as with one spin in four, lies closer to parallel spins, at +1.1 meV per Eu with the full k-points, but isn't counted as the best other state. The list leaves out further states, from +1.4 up."]}}